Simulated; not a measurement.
{"series": "Adsorption of OHx on InP(100)-(2×2), ending in P dimers with one H each", "what_changes": "the number of H", "about": "These values are gathered from the members' own records, and the series may have further members that aren't given here. A pair of members is compared in the methods that have both. The methods disagree on it if two put it in opposite orders, each by more than any stated margin, and it's otherwise too close to tell if one is within that margin. Signs are counted likewise. A percentage is null where the mean size is within the margin. Agreement between methods doesn't show that they're right.", "quantities": [{"quantity": "adsorption energy, in eV", "methods_and_checks": ["Plane-wave PAW DFT, with one adsorbate in a periodic slab's cell. A learned potential proposed the poses, r²SCAN+rVV10 relaxed the best, and the other functionals took its lowest structure, which they relaxed again on metals and left as it was elsewhere, so another form may be lower in them. Each value is for the lowest structure found in which the adsorbate stays whole, counted from the clean slab and the free adsorbate, and is negative for binding. A member that reacted in every start, or in effect in its lowest structure, is missing. Reactions weren't searched for and no barrier was calculated, so a member with no remark on a lower product may be only metastable too. Members can also differ in their cell, as each one's coverage shows, and unlike surfaces in their slab's thickness and in how fully they're ended."], "members": [{"member": "O", "note": "0.7 per nm²; O bonded to the surface's P at 1.55 Å, with 1 In–P bond of the slab opened; its class is unchecked against measurements", "r²SCAN+rVV10": -5.42, "rev-vdW-DF2": -5.55, "RPBE-D3": -5.14, "HSE06-D3": -5.18, "ωB97M-V": -5.33}, {"member": "OH", "note": "0.7 per nm²; O bonded to the surface's In at 2.20 Å, with 2 In–P bonds of the slab opened, reaching below the outermost atoms; its class is unchecked against measurements", "r²SCAN+rVV10": -2.44, "rev-vdW-DF2": -2.54, "RPBE-D3": -2.33, "HSE06-D3": -2.18, "ωB97M-V": -2.32}, {"member": "H2O", "note": "0.7 per nm²; no bond to the surface; its class is unchecked against measurements", "r²SCAN+rVV10": -0.43, "rev-vdW-DF2": -0.36, "RPBE-D3": -0.35, "HSE06-D3": -0.39, "ωB97M-V": -0.43}], "agreement": {"margin": 0.05, "all methods": {"on_each_member's_sign": {"agree": 3, "disagree": 0}, "on_each_pair's_order": {"agree": 3, "disagree": 0}}, "rev-vdW-DF2 against r²SCAN+rVV10": {"on_each_member's_sign": {"agree": 3, "disagree": 0}, "on_each_pair's_order": {"agree": 3, "disagree": 0}, "mean_difference": -0.0533, "mean_absolute_difference_as_percent_of_the_mean_size": 3.6, "mean_absolute_difference_in_changes_between_members_as_percent_of_their_mean_size": 4.0}, "RPBE-D3 against r²SCAN+rVV10": {"on_each_member's_sign": {"agree": 3, "disagree": 0}, "on_each_pair's_order": {"agree": 3, "disagree": 0}, "mean_difference": 0.157, "mean_absolute_difference_as_percent_of_the_mean_size": 5.7, "mean_absolute_difference_in_changes_between_members_as_percent_of_their_mean_size": 4.0}, "HSE06-D3 against r²SCAN+rVV10": {"on_each_member's_sign": {"agree": 3, "disagree": 0}, "on_each_pair's_order": {"agree": 3, "disagree": 0}, "mean_difference": 0.18, "mean_absolute_difference_as_percent_of_the_mean_size": 6.5, "mean_absolute_difference_in_changes_between_members_as_percent_of_their_mean_size": 4.4}, "ωB97M-V against r²SCAN+rVV10": {"on_each_member's_sign": {"agree": 3, "disagree": 0}, "on_each_pair's_order": {"agree": 3, "disagree": 0}, "mean_difference": 0.07, "mean_absolute_difference_as_percent_of_the_mean_size": 2.5, "mean_absolute_difference_in_changes_between_members_as_percent_of_their_mean_size": 2.4}}}]}